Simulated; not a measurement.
{"material": "P6₃/mmc Cr₂AlC(10-10) on Imma Zn₂SnO₄(100) [spinel (110)]", "family": "metals on semiconductors and insulators", "design": {"substrate": "Zn2SnO4", "film": "Cr2AlC", "fit": 1}, "method": "One abrupt interface between two stoichiometric slabs in vacuum, at 0 K, with the film strained to the substrate. Indices are on the axes of each space group's standard setting. Each crystal was relaxed beforehand in r²SCAN+rVV10 in VASP. The learned potential PET-MAD ranked its faces and endings, and with D3 chose the arrangement, and but for magnetic metals and some other magnets set the film's thinning and inner displacements and each slab's far face, which DFT holds as they are. r²SCAN+rVV10 in our DFT code (PAW, 480 eV, dipole correction) relaxed up to 6 Å on each side of the interface, and the same atoms of each slab alone, for up to three pairs of endings. The values are those of the pair with the highest work of separation less the cost of its two cuts, which is the potential's less what the bare slabs gain in DFT. Band edges are those of the unstrained bulk crystals in HSE06, plus any spin–orbit shift from r²SCAN in VASP, lined up by the atoms' potentials in each slab's middle, and followed to the interface along any field there.", "check_against_measurements": {"summary": "The barriers were compared with published measurements on 249 pairs, whatever face was measured and with a pair's two barriers related by its measured gap, and were 0.45 eV off for electrons and 0.53 for holes (root mean square), with the largest misses on wide gaps. Their differences between two substrates under one metal beat predicting none, though for electrons only narrowly without the gaps of over 5 eV, but those between two metals on one substrate didn't: they were 0.44 eV off against 0.38, though 70% of those measured at 0.2 eV or more had the right sign. The works were compared with those of 62 pairs, mostly from liquid drops on ceramics or glass and then raised by 28% (the median by which the solid metals' calculated surface energies exceed their liquids' measured surface tensions), and were 0.76 J/m² too high on average, most of all on nitrides, SiC and diamond, and their differences were worse than predicting none (1.04 against 0.54 J/m²). The dipole is unchecked. Where two metals' barriers were calculated to differ by 0.65 eV or more, the measured difference was typically a third of that, so a ranking of metals is the calculation's, and may not hold in real contacts. The 25 electron barriers that were calculated at 0.6 eV or less, with 1.5 eV or more for holes, were 0.5 eV too low on average. About a fifth of the library was added after this comparison: most of its magnets, ordered alloys and semimetals, every crystal of over 24 atoms, and those with Pr, Nd or a noble gas. Eleven electron barriers with those metals, seven of them Cr's, were then 0.77 eV off, or 0.43 without Cr on BN, which was 2.2 eV too low. Three more were stopped unfinished.", "properties": {"electron barrier": {"bar": "missed, with an error in a change of substrate of 0.63 eV, against a bar of 0.40 and 1.31 for predicting no change", "least_change_taken_as_resolved": "0.65 eV"}, "hole barrier": {"bar": "missed, with an error in a change of substrate of 0.80 eV, against a bar of 0.40 and 1.71 for predicting no change", "least_change_taken_as_resolved": "0.8 eV"}}, "failed": {"a barrier's change between two metals on one substrate": "an error of 0.44 eV, against a bar of 0.40 and 0.38 for predicting no change", "work of separation": "an error in a change of 1.04 J/m², against a bar of 0.45 and 0.54 for predicting no change"}}, "known_limit": "Against measurements of liquid metals on crystals with a gap, this method's works of separation did worse than predicting no change. They are those of ideal, clean faces, and can be many times the measured ones, above all on diamond, SiC and nitrides. Our DFT code often warns that a k-mesh, which is shifted off Γ, lacks the crystal's symmetry. For 107 bulk crystals with that warning, the HSE06 gaps were within 0.1 eV of VASP's. Its effect on the slabs is untested.", "warnings": ["Cr₂AlC is taken to have no magnetic order, and so has no spin here, whether or not r²SCAN would give it a moment.", "Zn₂SnO₄ is a small ordered cell, which stands for a crystal whose mixed atoms are usually disordered. Its gap and band edges may differ from a random one's by a few tenths of an eV.", "Nothing tests how far the two crystals would react in time, or whether this interface could be grown. Other faces, endings or oxygen contents can give very different values."], "caution": "Some of these results are doubtful; see the notes after them.", "substrate": {"formula": "Zn2SnO4", "space_group": "Imma", "lattice_lengths_A": [5.984, 6.236, 8.66], "face": "(100)", "cells_in_the_ending": 1, "outer_planes_before_relaxing": "ZnSnO₂, Zn₂O₄ at 1.5 Å, Zn₂Sn₂O₄ at 3.0 Å (the cut goes through a plane of Zn₂Sn₂O₄, and leaves it partly filled, with ZnSnO₂)", "on_the_relaxed_bare_face": "each element's outermost atom lies at a depth of 0.0 Å for O, 0.7 Å for Sn and 0.9 Å for Zn", "hse06_gap_eV": 2.82, "r2scan_rvv10_gap_without_spin_orbit_coupling_eV": 1.53, "spin_orbit_coupling_included": true, "bare_ionisation_energy_eV": 7.62, "bare_electron_affinity_eV": 4.81}, "film": {"formula": "Cr2AlC", "space_group": "P6_3/mmc", "lattice_lengths_A": [2.824, 2.824, 12.603], "face": "(10-10)", "cells_in_the_ending": 1, "outer_planes_before_relaxing": "Al, Cr₂ at 0.8 Å, C₂ at 1.6 Å, Cr₂Al at 2.4 Å", "on_the_relaxed_bare_face": "each element's outermost atom lies at a depth of 0.0 Å for Al, 0.9 Å for Cr and 1.4 Å for C", "note": "The lattice lengths are the unstrained crystal's, and the bare levels the strained film's.", "bare_work_function_eV": 4.44}, "fit": "3 cells of Cr₂AlC(10-10) on 2 of Zn₂SnO₄(100), with [1-210] along [001], in 108.0 Å² and 344 atoms; the film is strained by +2.2% and −1.0% in the plane and +0.3% along its normal", "values": {"electron_barrier_eV": 0.21, "hole_barrier_eV": 2.61, "work_of_separation_J_per_m2": 1.75, "shortest_distance_across_A": 1.74, "interface_dipole_eV": -0.57}, "standard_errors": {"electron_barrier_eV": 0.2, "hole_barrier_eV": 0.2, "interface_dipole_eV": 0.2}, "definitions": {"electron_barrier_eV": "The substrate's conduction edge less the Fermi level.", "hole_barrier_eV": "The Fermi level less the substrate's valence edge.", "work_of_separation_J_per_m2": "The energy to part the interface into two relaxed slabs, with the film still strained.", "shortest_distance_across_A": "The shortest distance between an atom of the substrate and one of the film.", "interface_dipole_eV": "How far joining raises the film's levels against the substrate's, from where a common vacuum level puts them.", "standard_errors": "Rough allowances for tied endings, a field in a slab, charge in r²SCAN's bands or a semimetal's gap on the k-mesh. They aren't statistical, and leave out the method's own error."}, "search": ["the learned potential PET-MAD, with D3's dispersion, relaxed 30 placings of 2 pairs of endings, and has a work of separation of 1.79 J/m² for this one", "Zn₂SnO₄ ends, before relaxing and in one cell of its face, in ZnSnO₂, Zn₂O₄ at 1.5 Å, Zn₂Sn₂O₄ at 3.0 Å (the cut goes through a plane of Zn₂Sn₂O₄, and leaves it partly filled, with ZnSnO₂)", "Cr₂AlC ends, before relaxing and in one cell of its face, in Al, Cr₂ at 0.8 Å, C₂ at 1.6 Å, Cr₂Al at 2.4 Å", "Zn₂SnO₄'s indices are on its ordered cell's axes, and its (100) is the (110) face of its parent spinel"], "other_endings": ["in the same DFT with Zn₂SnO₄ ending in ZnO₂, Zn₂Sn₂O₄ at 1.5 Å, Zn₂O₄ at 3.0 Å (the cut goes through a plane of Zn₂O₄, and leaves it partly filled, with ZnO₂), which ranks 0.15 J/m² behind: electron barrier −0.07 eV, hole barrier 2.88 eV, dipole −0.05 eV and work of separation 1.47 J/m², with a bare ionisation energy of 7.38 eV for Zn₂SnO₄ and Al–O nearest across (its joined cell's furthest atom, of Al, moved 1.46 Å; less sure, for charge in r²SCAN's own bands, a negative barrier, a rearranged joined cell and the start of a reaction or of mixing)"], "bonding": "shortest distance across 1.74 Å (Al–O, the film's atom first); contacts within 1.17 times their covalent radii and 0.7 Å of both atoms' shortest: Al–O 1.9 per nm² at 1.74–1.75 Å, Cr–O 5.6 per nm² at 1.96–2.18 Å, Cr–Zn 1.9 per nm² at 2.45–2.53 Å, Cr–Sn 1.9 per nm² at 2.51–2.55 Å, Al–Zn 0.9 per nm² at 2.54 Å", "structure": {"cell_A": [[0.0, 8.66, 0.0], [-12.472, 0.0, 0.0], [0.0, 0.0, 51.84]], "symbols": "Zn Sn O O O O Zn Zn O O Zn Zn Sn Sn O O O O O O Zn Zn O O Zn Zn Sn Sn O O O O O O Zn Zn O O Zn Zn Sn Sn O O O O O O Zn Zn O O Zn Zn Sn Sn O O O O O O Zn Zn O O Zn Zn Sn Sn O O O O O O Zn Zn O O Zn Zn Sn Sn O O O O O O Zn Zn O O Zn Zn Sn Sn O O O O O O Zn Zn O O Zn Sn O O Zn Sn O O O O Zn Zn O O Zn Zn Sn Sn O O O O O O Zn Zn O O Zn Zn Sn Sn O O O O O O Zn Zn O O Zn Zn Sn Sn O O O O O O Zn Zn O O Zn Zn Sn Sn O O O O O O Zn Zn O O Zn Zn Sn Sn O O O O O O Zn Zn O O Zn Zn Sn Sn O O O O O O Zn Zn O O Zn Zn Sn Sn O O O O O O Zn Zn O O Zn Sn O O Al Cr Cr C C Cr Cr Al Cr Cr Al C C Cr Cr Al Cr Cr Al C C Cr Cr Al Cr Cr Al C C Cr Cr Al Cr Cr Al C C Cr Cr Al Al Cr Cr C C Cr Cr Al Cr Cr Al C C Cr Cr Al Cr Cr Al C C Cr Cr Al Cr Cr Al C C Cr Cr Al Cr Cr Al C C Cr Cr Al Al Cr Cr C C Cr Cr Al Cr Cr Al C C Cr Cr Al Cr Cr Al C C Cr Cr Al Cr Cr Al C C Cr Cr Al Cr Cr Al C C Cr Cr Al", "substrate_atoms": 224, "positions_from_the_learned_potential_A": [[-5.5, 5.5, 7.58], [-6.1, 8.66, 7.43], [-5.57, 1.8, 6.99], [-0.2, 6.8, 6.79], [-4.58, 8.51, 8.69], [-1.48, 8.6, 8.59], [-4.59, 1.9, 8.67], [-1.61, 6.72, 8.88], [-4.72, 4.31, 8.71], [-1.52, 4.63, 8.78], [-1.55, 1.18, 10.09], [-4.68, 7.45, 10.25], [-3.1, 4.35, 10.07], [-6.27, 4.28, 10.19], [-3.05, 6.37, 10.22], [-3.2, 2.31, 10.02], [-0.06, 6.35, 10.22], [-6.12, 2.26, 10.14], [-1.59, 4.3, 11.57], [-4.65, 4.3, 11.52], [-1.56, 6.45, 11.7], [-4.66, 2.18, 11.65], [-1.56, 8.65, 11.76], [-4.67, 0.05, 11.79], [-4.68, 5.55, 13.16], [-1.56, 3.11, 13.16], [-6.24, 0.0, 13.16], [-3.12, 0.0, 13.16], [-6.13, 2.04, 13.16], [-0.11, 6.62, 13.16], [-3.22, 2.04, 13.16], [-3.01, 6.62, 13.16], [-4.68, 0.01, 14.55], [-1.56, 8.65, 14.55], [-4.68, 2.16, 14.65], [-1.56, 6.49, 14.65], [-4.68, 4.32, 14.75], [-1.56, 4.34, 14.75], [-1.56, 1.22, 16.15], [-4.68, 7.44, 16.15], [-3.12, 4.33, 16.15], [-6.24, 4.33, 16.15], [-3.01, 6.37, 16.15], [-3.22, 2.29, 16.15], [-0.11, 6.37, 16.15], [-6.13, 2.29, 16.15], [-1.56, 4.34, 17.55], [-4.68, 4.32, 17.55], [-1.56, 6.49, 17.64], [-4.68, 2.16, 17.64], [-1.56, 8.65, 17.74], [-4.68, 0.01, 17.74], [-4.68, 5.55, 19.14], [-1.56, 3.11, 19.14], [-6.24, 0.0, 19.14], [-3.12, 0.0, 19.14], [-6.13, 2.04, 19.14], [-0.11, 6.62, 19.14], [-3.22, 2.04, 19.14], [-3.01, 6.62, 19.14], [-4.68, 0.01, 20.54], [-1.56, 8.65, 20.54], [-4.68, 2.16, 20.64], [-1.56, 6.49, 20.64], [-4.68, 4.32, 20.73], [-1.56, 4.34, 20.73], [-1.56, 1.22, 22.13], [-4.68, 7.44, 22.13], [-3.12, 4.33, 22.13], [-6.24, 4.33, 22.13], [-3.01, 6.37, 22.13], [-3.22, 2.29, 22.13], [-0.11, 6.37, 22.13], [-6.13, 2.29, 22.13], [-1.56, 4.34, 23.53], [-4.68, 4.32, 23.53], [-1.56, 6.49, 23.63], [-4.68, 2.16, 23.63], [-1.56, 8.65, 23.72], [-4.68, 0.01, 23.72], [-4.68, 5.55, 25.12], [-1.56, 3.11, 25.12], [-6.24, 0.0, 25.12], [-3.12, 0.0, 25.12], [-6.13, 2.04, 25.12], [-0.11, 6.62, 25.12], [-3.22, 2.04, 25.12], [-3.01, 6.62, 25.12], [-4.68, 0.04, 26.52], [-1.55, 8.61, 26.53], [-4.68, 2.18, 26.57], [-1.53, 6.45, 26.54], [-4.7, 4.31, 26.7], [-1.51, 4.35, 26.77], [-1.57, 1.16, 28.12], [-4.69, 7.51, 28.14], [-3.13, 4.34, 28.05], [-6.22, 4.32, 28.13], [-3.07, 6.39, 28.04], [-3.18, 2.3, 28.07], [-0.01, 6.36, 28.17], [-6.18, 2.29, 28.14], [-1.73, 4.63, 29.62], [-4.62, 4.12, 29.52], [-1.55, 6.73, 29.31], [-4.68, 1.95, 29.4], [-1.61, 8.59, 29.67], [-4.63, 0.05, 29.68], [-3.14, 4.09, 31.02], [-3.1, 0.02, 30.98], [-3.35, 2.09, 31.24], [-4.36, 6.35, 31.83], [-11.74, 5.5, 7.58], [-12.33, 8.66, 7.43], [-11.8, 1.8, 6.99], [-6.43, 6.8, 6.79], [-10.82, 8.51, 8.69], [-7.72, 8.6, 8.59], [-10.82, 1.9, 8.67], [-7.84, 6.72, 8.88], [-10.96, 4.31, 8.71], [-7.75, 4.63, 8.78], [-7.79, 1.18, 10.09], [-10.92, 7.45, 10.25], [-9.34, 4.35, 10.07], [-0.04, 4.28, 10.19], [-9.28, 6.37, 10.22], [-9.44, 2.31, 10.02], [-6.3, 6.35, 10.22], [-12.35, 2.26, 10.14], [-7.83, 4.3, 11.57], [-10.89, 4.3, 11.52], [-7.79, 6.45, 11.7], [-10.9, 2.18, 11.65], [-7.8, 8.65, 11.76], [-10.91, 0.05, 11.79], [-10.91, 5.55, 13.16], [-7.79, 3.11, 13.16], [0.0, 0.0, 13.16], [-9.35, 0.0, 13.16], [-12.37, 2.04, 13.16], [-6.34, 6.62, 13.16], [-9.46, 2.04, 13.16], [-9.25, 6.62, 13.16], [-10.91, 0.01, 14.55], [-7.79, 8.65, 14.55], [-10.91, 2.16, 14.65], [-7.79, 6.49, 14.65], [-10.91, 4.32, 14.75], [-7.79, 4.34, 14.75], [-7.79, 1.22, 16.15], [-10.91, 7.44, 16.15], [-9.35, 4.33, 16.15], [0.0, 4.33, 16.15], [-9.25, 6.37, 16.15], [-9.46, 2.29, 16.15], [-6.34, 6.37, 16.15], [-12.37, 2.29, 16.15], [-7.79, 4.34, 17.55], [-10.91, 4.32, 17.55], [-7.79, 6.49, 17.64], [-10.91, 2.16, 17.64], [-7.79, 8.65, 17.74], [-10.91, 0.01, 17.74], [-10.91, 5.55, 19.14], [-7.79, 3.11, 19.14], [0.0, 0.0, 19.14], [-9.35, 0.0, 19.14], [-12.37, 2.04, 19.14], [-6.34, 6.62, 19.14], [-9.46, 2.04, 19.14], [-9.25, 6.62, 19.14], [-10.91, 0.01, 20.54], [-7.79, 8.65, 20.54], [-10.91, 2.16, 20.64], [-7.79, 6.49, 20.64], [-10.91, 4.32, 20.73], [-7.79, 4.34, 20.73], [-7.79, 1.22, 22.13], [-10.91, 7.44, 22.13], [-9.35, 4.33, 22.13], [0.0, 4.33, 22.13], [-9.25, 6.37, 22.13], [-9.46, 2.29, 22.13], [-6.34, 6.37, 22.13], [-12.37, 2.29, 22.13], [-7.79, 4.34, 23.53], [-10.91, 4.32, 23.53], [-7.79, 6.49, 23.63], [-10.91, 2.16, 23.63], [-7.79, 8.65, 23.72], [-10.91, 0.01, 23.72], [-10.91, 5.55, 25.12], [-7.79, 3.11, 25.12], [0.0, 0.0, 25.12], [-9.35, 0.0, 25.12], [-12.37, 2.04, 25.12], [-6.34, 6.62, 25.12], [-9.46, 2.04, 25.12], [-9.25, 6.62, 25.12], [-10.92, 0.03, 26.54], [-7.79, 8.61, 26.52], [-10.92, 2.22, 26.58], [-7.8, 6.47, 26.59], [-10.96, 4.33, 26.74], [-7.79, 4.36, 26.74], [-7.81, 1.16, 28.12], [-10.87, 7.54, 28.2], [-9.4, 4.35, 28.11], [-0.0, 4.32, 28.26], [-9.26, 6.38, 28.19], [-9.41, 2.3, 28.06], [-6.27, 6.35, 28.16], [-12.45, 2.29, 28.17], [-7.8, 4.49, 29.48], [-10.89, 4.07, 29.53], [-7.69, 6.7, 29.49], [-10.9, 2.03, 29.44], [-7.8, 8.61, 29.64], [-10.79, 0.14, 29.73], [-7.98, 3.57, 31.07], [-9.26, 0.03, 31.0], [-9.13, 2.04, 31.36], [-7.58, 6.38, 31.7], [-12.21, 3.57, 45.05], [-1.77, 5.01, 44.16], [-10.19, 5.01, 44.16], [-9.0, 3.57, 43.72], [-2.95, 3.57, 43.72], [-3.88, 5.01, 42.78], [-8.08, 5.01, 42.78], [-12.21, 5.02, 42.69], [-1.85, 3.57, 41.98], [-10.11, 3.57, 41.99], [-5.98, 3.57, 42.1], [-9.05, 5.01, 41.17], [-2.91, 5.01, 41.17], [-3.95, 6.45, 40.35], [-8.01, 6.46, 40.35], [-12.22, 6.46, 40.32], [-1.82, 5.01, 39.55], [-10.14, 5.01, 39.55], [-5.98, 5.01, 39.57], [-9.1, 3.57, 38.75], [-2.86, 3.57, 38.75], [-3.92, 5.01, 37.94], [-8.05, 5.01, 37.94], [-12.22, 5.0, 37.9], [-1.8, 3.56, 37.14], [-10.16, 3.56, 37.14], [-5.98, 3.58, 37.18], [-9.12, 5.0, 36.34], [-2.84, 5.0, 36.34], [-3.86, 6.46, 35.52], [-8.11, 6.44, 35.5], [-12.22, 6.45, 35.45], [-1.84, 4.99, 34.76], [-10.13, 4.99, 34.76], [-5.99, 5.1, 34.82], [-9.21, 3.62, 33.79], [-2.76, 3.6, 33.77], [-3.86, 5.13, 33.25], [-8.1, 5.13, 33.21], [-5.96, 3.55, 32.69], [-12.21, 6.46, 45.05], [-1.77, 7.9, 44.16], [-10.19, 7.9, 44.16], [-9.0, 6.45, 43.72], [-2.95, 6.46, 43.72], [-3.88, 7.9, 42.78], [-8.08, 7.9, 42.78], [-12.21, 7.9, 42.69], [-1.85, 6.45, 41.98], [-10.11, 6.46, 41.99], [-5.98, 6.46, 42.1], [-9.05, 7.9, 41.17], [-2.91, 7.9, 41.17], [-3.95, 0.68, 40.35], [-8.01, 0.68, 40.35], [-12.22, 0.68, 40.32], [-1.82, 7.9, 39.55], [-10.14, 7.89, 39.55], [-5.98, 7.9, 39.57], [-9.1, 6.45, 38.75], [-2.86, 6.45, 38.75], [-3.92, 7.9, 37.95], [-8.05, 7.9, 37.95], [-12.21, 7.91, 37.9], [-1.79, 6.45, 37.16], [-10.17, 6.45, 37.16], [-5.98, 6.46, 37.16], [-9.12, 7.9, 36.34], [-2.84, 7.91, 36.34], [-3.92, 0.67, 35.48], [-8.05, 0.66, 35.45], [-12.22, 0.74, 35.42], [-1.81, 7.93, 34.79], [-10.17, 7.91, 34.79], [-5.99, 7.84, 34.78], [-9.34, 6.46, 33.84], [-2.63, 6.47, 33.86], [-3.83, 7.82, 33.23], [-8.19, 7.81, 33.17], [-5.99, 6.5, 32.45], [-12.21, 0.68, 45.05], [-1.77, 2.12, 44.16], [-10.19, 2.12, 44.16], [-9.0, 0.68, 43.72], [-2.95, 0.68, 43.72], [-3.88, 2.12, 42.78], [-8.08, 2.13, 42.78], [-12.21, 2.13, 42.69], [-1.85, 0.68, 41.98], [-10.11, 0.69, 41.99], [-5.98, 0.69, 42.1], [-9.05, 2.13, 41.17], [-2.91, 2.12, 41.17], [-3.95, 3.56, 40.35], [-8.01, 3.57, 40.35], [-12.22, 3.57, 40.32], [-1.82, 2.13, 39.55], [-10.14, 2.12, 39.55], [-5.98, 2.13, 39.57], [-9.1, 0.68, 38.75], [-2.86, 0.68, 38.75], [-3.92, 2.12, 37.94], [-8.04, 2.12, 37.94], [-12.21, 2.13, 37.91], [-1.8, 0.7, 37.14], [-10.16, 0.69, 37.14], [-5.99, 0.67, 37.18], [-9.09, 2.13, 36.32], [-2.87, 2.13, 36.32], [-3.91, 3.58, 35.48], [-8.04, 3.58, 35.47], [-12.22, 3.55, 35.41], [-1.9, 2.15, 34.73], [-10.08, 2.15, 34.75], [-5.98, 2.1, 34.85], [-9.25, 0.66, 33.83], [-2.75, 0.68, 33.82], [-3.83, 2.14, 33.09], [-8.2, 2.13, 33.08], [-6.04, 0.68, 32.57]], "relaxed_positions_A": [[-5.5, 5.5, 7.58], [-6.1, 8.66, 7.43], [-5.57, 1.8, 6.99], [-0.2, 6.8, 6.79], [-4.58, 8.51, 8.69], [-1.48, 8.6, 8.59], [-4.59, 1.9, 8.67], [-1.61, 6.72, 8.88], [-4.72, 4.31, 8.71], [-1.52, 4.63, 8.78], [-1.55, 1.18, 10.09], [-4.68, 7.45, 10.25], [-3.1, 4.35, 10.07], [-6.27, 4.28, 10.19], [-3.05, 6.37, 10.22], [-3.2, 2.31, 10.02], [-0.06, 6.35, 10.22], [-6.12, 2.26, 10.14], [-1.59, 4.3, 11.57], [-4.65, 4.3, 11.52], [-1.56, 6.45, 11.7], [-4.66, 2.18, 11.65], [-1.56, 8.65, 11.76], [-4.67, 0.05, 11.79], [-4.68, 5.55, 13.16], [-1.56, 3.11, 13.16], [-6.24, 0.0, 13.16], [-3.12, 0.0, 13.16], [-6.13, 2.04, 13.16], [-0.11, 6.62, 13.16], [-3.22, 2.04, 13.16], [-3.01, 6.62, 13.16], [-4.68, 0.01, 14.55], [-1.56, 8.65, 14.55], [-4.68, 2.16, 14.65], [-1.56, 6.49, 14.65], [-4.68, 4.32, 14.75], [-1.56, 4.34, 14.75], [-1.56, 1.22, 16.15], [-4.68, 7.44, 16.15], [-3.12, 4.33, 16.15], [-6.24, 4.33, 16.15], [-3.01, 6.37, 16.15], [-3.22, 2.29, 16.15], [-0.11, 6.37, 16.15], [-6.13, 2.29, 16.15], [-1.56, 4.34, 17.55], [-4.68, 4.32, 17.55], [-1.56, 6.49, 17.64], [-4.68, 2.16, 17.64], [-1.56, 8.65, 17.74], [-4.68, 0.01, 17.74], [-4.68, 5.55, 19.14], [-1.56, 3.11, 19.14], [-6.24, 0.0, 19.14], [-3.12, 0.0, 19.14], [-6.13, 2.04, 19.14], [-0.11, 6.62, 19.14], [-3.22, 2.04, 19.14], [-3.01, 6.62, 19.14], [-4.68, 0.01, 20.54], [-1.56, 8.65, 20.54], [-4.68, 2.16, 20.64], [-1.56, 6.49, 20.64], [-4.68, 4.32, 20.73], [-1.56, 4.34, 20.73], [-1.56, 1.22, 22.13], [-4.68, 7.44, 22.13], [-3.12, 4.33, 22.13], [-6.24, 4.33, 22.13], [-3.01, 6.37, 22.13], [-3.22, 2.29, 22.13], [-0.11, 6.37, 22.13], [-6.13, 2.29, 22.13], [-1.56, 4.34, 23.53], [-4.68, 4.32, 23.53], [-1.56, 6.49, 23.63], [-4.68, 2.16, 23.63], [-1.56, 8.65, 23.72], [-4.68, 0.01, 23.72], [-4.68, 5.55, 25.12], [-1.56, 3.11, 25.12], [-6.24, 0.0, 25.12], [-3.12, 0.0, 25.12], [-6.13, 2.04, 25.12], [-0.11, 6.62, 25.12], [-3.22, 2.04, 25.12], [-3.01, 6.62, 25.12], [-4.68, 0.03, 26.51], [-1.55, 8.62, 26.51], [-4.68, 2.18, 26.58], [-1.53, 6.44, 26.55], [-4.69, 4.31, 26.69], [-1.51, 4.34, 26.75], [-1.53, 1.16, 28.14], [-4.68, 7.51, 28.15], [-3.12, 4.34, 28.05], [-6.21, 4.32, 28.13], [-3.06, 6.38, 28.03], [-3.15, 2.3, 28.05], [-0.02, 6.36, 28.14], [-6.17, 2.28, 28.13], [-1.69, 4.62, 29.6], [-4.61, 4.12, 29.49], [-1.53, 6.72, 29.32], [-4.64, 1.96, 29.4], [-1.58, 8.58, 29.66], [-4.61, 0.05, 29.66], [-3.06, 4.04, 31.04], [-3.07, 0.03, 30.97], [-3.35, 2.08, 31.15], [-4.43, 6.35, 31.75], [-11.74, 5.5, 7.58], [-12.33, 8.66, 7.43], [-11.8, 1.8, 6.99], [-6.43, 6.8, 6.79], [-10.82, 8.51, 8.69], [-7.72, 8.6, 8.59], [-10.82, 1.9, 8.67], [-7.84, 6.72, 8.88], [-10.96, 4.31, 8.71], [-7.75, 4.63, 8.78], [-7.79, 1.18, 10.09], [-10.92, 7.45, 10.25], [-9.34, 4.35, 10.07], [-0.04, 4.28, 10.19], [-9.28, 6.37, 10.22], [-9.44, 2.31, 10.02], [-6.3, 6.35, 10.22], [-12.35, 2.26, 10.14], [-7.83, 4.3, 11.57], [-10.89, 4.3, 11.52], [-7.79, 6.45, 11.7], [-10.9, 2.18, 11.65], [-7.8, 8.65, 11.76], [-10.91, 0.05, 11.79], [-10.91, 5.55, 13.16], [-7.79, 3.11, 13.16], [0.0, 0.0, 13.16], [-9.35, 0.0, 13.16], [-12.37, 2.04, 13.16], [-6.34, 6.62, 13.16], [-9.46, 2.04, 13.16], [-9.25, 6.62, 13.16], [-10.91, 0.01, 14.55], [-7.79, 8.65, 14.55], [-10.91, 2.16, 14.65], [-7.79, 6.49, 14.65], [-10.91, 4.32, 14.75], [-7.79, 4.34, 14.75], [-7.79, 1.22, 16.15], [-10.91, 7.44, 16.15], [-9.35, 4.33, 16.15], [0.0, 4.33, 16.15], [-9.25, 6.37, 16.15], [-9.46, 2.29, 16.15], [-6.34, 6.37, 16.15], [-12.37, 2.29, 16.15], [-7.79, 4.34, 17.55], [-10.91, 4.32, 17.55], [-7.79, 6.49, 17.64], [-10.91, 2.16, 17.64], [-7.79, 8.65, 17.74], [-10.91, 0.01, 17.74], [-10.91, 5.55, 19.14], [-7.79, 3.11, 19.14], [0.0, 0.0, 19.14], [-9.35, 0.0, 19.14], [-12.37, 2.04, 19.14], [-6.34, 6.62, 19.14], [-9.46, 2.04, 19.14], [-9.25, 6.62, 19.14], [-10.91, 0.01, 20.54], [-7.79, 8.65, 20.54], [-10.91, 2.16, 20.64], [-7.79, 6.49, 20.64], [-10.91, 4.32, 20.73], [-7.79, 4.34, 20.73], [-7.79, 1.22, 22.13], [-10.91, 7.44, 22.13], [-9.35, 4.33, 22.13], [0.0, 4.33, 22.13], [-9.25, 6.37, 22.13], [-9.46, 2.29, 22.13], [-6.34, 6.37, 22.13], [-12.37, 2.29, 22.13], [-7.79, 4.34, 23.53], [-10.91, 4.32, 23.53], [-7.79, 6.49, 23.63], [-10.91, 2.16, 23.63], [-7.79, 8.65, 23.72], [-10.91, 0.01, 23.72], [-10.91, 5.55, 25.12], [-7.79, 3.11, 25.12], [0.0, 0.0, 25.12], [-9.35, 0.0, 25.12], [-12.37, 2.04, 25.12], [-6.34, 6.62, 25.12], [-9.46, 2.04, 25.12], [-9.25, 6.62, 25.12], [-10.92, 0.03, 26.52], [-7.79, 8.62, 26.51], [-10.92, 2.2, 26.62], [-7.79, 6.48, 26.61], [-10.95, 4.33, 26.72], [-7.77, 4.37, 26.72], [-7.81, 1.16, 28.13], [-10.87, 7.55, 28.21], [-9.39, 4.36, 28.09], [0.01, 4.32, 28.24], [-9.25, 6.39, 28.16], [-9.4, 2.31, 28.07], [-6.28, 6.35, 28.16], [-12.41, 2.29, 28.19], [-7.8, 4.46, 29.45], [-10.87, 4.14, 29.5], [-7.7, 6.7, 29.51], [-10.84, 2.08, 29.55], [-7.83, 8.61, 29.64], [-10.83, 0.13, 29.72], [-8.03, 3.41, 30.98], [-9.31, 0.06, 31.01], [-9.4, 2.09, 31.23], [-7.62, 6.34, 31.63], [-12.28, 3.55, 45.01], [-1.83, 4.99, 44.13], [-10.25, 4.99, 44.13], [-9.06, 3.55, 43.69], [-3.02, 3.55, 43.69], [-3.94, 4.99, 42.74], [-8.15, 4.99, 42.74], [-12.27, 5.0, 42.65], [-1.91, 3.55, 41.94], [-10.17, 3.55, 41.95], [-6.04, 3.55, 42.06], [-9.11, 4.99, 41.13], [-2.97, 4.99, 41.13], [-4.01, 6.43, 40.32], [-8.07, 6.43, 40.32], [-12.28, 6.44, 40.29], [-1.88, 4.99, 39.51], [-10.21, 4.99, 39.52], [-6.04, 4.99, 39.54], [-9.16, 3.55, 38.72], [-2.93, 3.55, 38.72], [-3.98, 4.99, 37.9], [-8.11, 4.99, 37.9], [-12.28, 4.98, 37.84], [-1.87, 3.54, 37.11], [-10.22, 3.54, 37.11], [-6.05, 3.55, 37.1], [-9.19, 4.98, 36.28], [-2.91, 4.99, 36.28], [-3.94, 6.42, 35.47], [-8.15, 6.41, 35.46], [-12.28, 6.44, 35.37], [-1.89, 4.99, 34.69], [-10.2, 4.98, 34.7], [-6.05, 5.04, 34.71], [-9.26, 3.59, 33.74], [-2.83, 3.59, 33.7], [-3.92, 5.1, 33.17], [-8.18, 5.1, 33.16], [-6.01, 3.47, 32.51], [-12.28, 6.44, 45.01], [-1.83, 7.88, 44.13], [-10.25, 7.88, 44.13], [-9.06, 6.43, 43.69], [-3.02, 6.43, 43.69], [-3.94, 7.88, 42.74], [-8.15, 7.88, 42.74], [-12.27, 7.88, 42.65], [-1.91, 6.43, 41.94], [-10.17, 6.44, 41.95], [-6.04, 6.44, 42.06], [-9.11, 7.88, 41.13], [-2.97, 7.88, 41.13], [-4.01, 0.66, 40.32], [-8.07, 0.66, 40.32], [-12.28, 0.66, 40.29], [-1.88, 7.88, 39.51], [-10.21, 7.87, 39.52], [-6.04, 7.88, 39.54], [-9.16, 6.43, 38.72], [-2.93, 6.43, 38.72], [-3.98, 7.88, 37.9], [-8.11, 7.88, 37.9], [-12.28, 7.89, 37.83], [-1.86, 6.43, 37.12], [-10.23, 6.43, 37.12], [-6.05, 6.43, 37.1], [-9.18, 7.87, 36.27], [-2.92, 7.87, 36.28], [-3.99, 0.65, 35.43], [-8.11, 0.65, 35.41], [-12.28, 0.7, 35.32], [-1.89, 7.9, 34.71], [-10.22, 7.9, 34.71], [-6.05, 7.84, 34.71], [-9.41, 6.44, 33.77], [-2.69, 6.44, 33.78], [-3.91, 7.8, 33.17], [-8.22, 7.8, 33.12], [-6.05, 6.49, 32.37], [-12.28, 0.66, 45.01], [-1.83, 2.1, 44.13], [-10.25, 2.1, 44.13], [-9.06, 0.66, 43.69], [-3.02, 0.66, 43.69], [-3.94, 2.1, 42.74], [-8.15, 2.1, 42.74], [-12.27, 2.11, 42.65], [-1.91, 0.66, 41.94], [-10.17, 0.66, 41.95], [-6.04, 0.66, 42.06], [-9.11, 2.11, 41.13], [-2.97, 2.1, 41.13], [-4.01, 3.54, 40.32], [-8.07, 3.55, 40.32], [-12.28, 3.55, 40.29], [-1.88, 2.11, 39.51], [-10.21, 2.1, 39.52], [-6.04, 2.11, 39.54], [-9.16, 0.66, 38.72], [-2.93, 0.66, 38.72], [-3.98, 2.1, 37.89], [-8.11, 2.1, 37.89], [-12.28, 2.1, 37.84], [-1.88, 0.67, 37.1], [-10.21, 0.66, 37.1], [-6.05, 0.65, 37.11], [-9.17, 2.11, 36.25], [-2.92, 2.11, 36.26], [-3.98, 3.56, 35.44], [-8.11, 3.56, 35.42], [-12.28, 3.53, 35.32], [-1.95, 2.11, 34.66], [-10.17, 2.11, 34.69], [-6.04, 2.09, 34.71], [-9.26, 0.65, 33.78], [-2.85, 0.66, 33.77], [-3.9, 2.14, 33.04], [-8.22, 2.12, 33.06], [-6.11, 0.7, 32.39]], "largest_force_eV_per_A": 0.075}, "notes_on_the_results": {"warnings": ["Zn₂SnO₄'s bare levels, and so the dipole, are those of its partly filled plane, and may be far from a real surface's. So may the line-up, where the crystals hardly bond.", "The Fermi level has reached r²SCAN's own conduction band, whose carriers hold it back, so the barriers are less sure. The edges are read just behind the relaxed atoms.", "The joined cell has rearranged, moving an atom of Zn in Zn₂SnO₄ by 1.8 Å, and another search could end elsewhere.", "The crystals have begun to react or mix, and the values include that. These atoms have lost at least half of their shortest bonds to their own crystal, and are bonded to the other: 1 O of Zn₂SnO₄ (from Zn to Al) and 1 O of Zn₂SnO₄ (from Sn to Al)."]}, "run_times": ["structure search with the learned potential PET-MAD and D3 (344 atoms): 1,585 s on 16 vCPUs (AMD EPYC).", "r²SCAN+rVV10 potentials and edges of a bulk crystal in our DFT code (14 atoms): 10 s on 16 vCPUs (AMD EPYC).", "HSE06 band edges of a bulk crystal in our DFT code (14 atoms): 15 s on 16 vCPUs (AMD EPYC).", "r²SCAN+rVV10 relaxation of a slab in our DFT code, 5 runs (120 to 344 atoms): 194 to 4,050 s each on 16 vCPUs (AMD EPYC, Intel Xeon).", "r²SCAN+rVV10 single point of a slab in our DFT code, 3 runs (224 to 344 atoms): 275 to 853 s each on 60 vCPUs (Intel Xeon).", "r²SCAN+rVV10 single point of a slab in our DFT code, 3 runs (120 to 224 atoms): 117 to 315 s each on 16 vCPUs (Intel Xeon)."]}